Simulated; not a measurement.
{"material": "Pm-3m NbRh₃(100) on Pa-3 RuS₂(100)", "family": "metals on semiconductors and insulators", "design": {"substrate": "RuS2", "film": "NbRh3", "fit": 1}, "method": "One abrupt interface between two stoichiometric slabs in vacuum, at 0 K, with the film strained to the substrate. Indices are on the axes of each space group's standard setting. Each crystal was relaxed beforehand in r²SCAN+rVV10 in VASP. The learned potential PET-MAD ranked its faces and endings, and with D3 chose the arrangement, and but for magnetic metals and some other magnets set the film's thinning and inner displacements and each slab's far face, which DFT holds as they are. r²SCAN+rVV10 in our DFT code (PAW, 480 eV, dipole correction) relaxed up to 6 Å on each side of the interface, and the same atoms of each slab alone, for up to three pairs of endings. The values are those of the pair with the highest work of separation less the cost of its two cuts, which is the potential's less what the bare slabs gain in DFT. Band edges are those of the unstrained bulk crystals in HSE06, plus any spin–orbit shift from r²SCAN in VASP, lined up by the atoms' potentials in each slab's middle, and followed to the interface along any field there.", "check_against_measurements": {"summary": "The barriers were compared with published measurements on 249 pairs, whatever face was measured and with a pair's two barriers related by its measured gap, and were 0.45 eV off for electrons and 0.53 for holes (root mean square), with the largest misses on wide gaps. Their differences between two substrates under one metal beat predicting none, though for electrons only narrowly without the gaps of over 5 eV, but those between two metals on one substrate didn't: they were 0.44 eV off against 0.38, though 70% of those measured at 0.2 eV or more had the right sign. The works were compared with those of 62 pairs, mostly from liquid drops on ceramics or glass and then raised by 28% (the median by which the solid metals' calculated surface energies exceed their liquids' measured surface tensions), and were 0.76 J/m² too high on average, most of all on nitrides, SiC and diamond, and their differences were worse than predicting none (1.04 against 0.54 J/m²). The dipole is unchecked. Where two metals' barriers were calculated to differ by 0.65 eV or more, the measured difference was typically a third of that, so a ranking of metals is the calculation's, and may not hold in real contacts. The 25 electron barriers that were calculated at 0.6 eV or less, with 1.5 eV or more for holes, were 0.5 eV too low on average. About a fifth of the library was added after this comparison: most of its magnets, ordered alloys and semimetals, every crystal of over 24 atoms, and those with Pr, Nd or a noble gas. Eleven electron barriers with those metals, seven of them Cr's, were then 0.77 eV off, or 0.43 without Cr on BN, which was 2.2 eV too low. Three more were stopped unfinished.", "properties": {"electron barrier": {"bar": "missed, with an error in a change of substrate of 0.63 eV, against a bar of 0.40 and 1.31 for predicting no change", "least_change_taken_as_resolved": "0.65 eV"}, "hole barrier": {"bar": "missed, with an error in a change of substrate of 0.80 eV, against a bar of 0.40 and 1.71 for predicting no change", "least_change_taken_as_resolved": "0.8 eV"}}, "failed": {"a barrier's change between two metals on one substrate": "an error of 0.44 eV, against a bar of 0.40 and 0.38 for predicting no change", "work of separation": "an error in a change of 1.04 J/m², against a bar of 0.45 and 0.54 for predicting no change"}}, "known_limit": "Against measurements of liquid metals on crystals with a gap, this method's works of separation did worse than predicting no change. They are those of ideal, clean faces, and can be many times the measured ones, above all on diamond, SiC and nitrides.", "warnings": ["Nothing tests how far the two crystals would react in time, or whether this interface could be grown. Other faces, endings or oxygen contents can give very different values."], "caution": "Some of these results are doubtful; see the notes after them.", "substrate": {"formula": "RuS2", "space_group": "Pa-3", "lattice_lengths_A": [5.618, 5.618, 5.618], "face": "(100)", "cells_in_the_ending": 1, "outer_planes_before_relaxing": "S₂, Ru₂ at 0.6 Å, S₂ at 1.3 Å, S₂ at 2.8 Å", "on_the_relaxed_bare_face": "each element's outermost atom lies at a depth of 0.0 Å for S and 0.7 Å for Ru", "hse06_gap_eV": 1.75, "r2scan_rvv10_gap_without_spin_orbit_coupling_eV": 0.89, "spin_orbit_coupling_included": true, "bare_ionisation_energy_eV": 6.11, "bare_electron_affinity_eV": 4.36}, "film": {"formula": "NbRh3", "space_group": "Pm-3m", "lattice_lengths_A": [3.86, 3.86, 3.86], "face": "(100)", "cells_in_the_ending": 1, "outer_planes_before_relaxing": "NbRh, Rh₂ at 1.9 Å", "on_the_relaxed_bare_face": "each element's outermost atom lies at a depth of 0.0 Å for Rh and 0.2 Å for Nb", "note": "The lattice lengths are the unstrained crystal's, and the bare levels the strained film's.", "bare_work_function_eV": 4.78}, "fit": "2 cells of NbRh₃(100) on 1 of RuS₂(100), with [01-1] along [010], in 31.6 Å² and 72 atoms; the film is strained by +2.9% and +2.9% in the plane and −2.7% along its normal", "values": {"electron_barrier_eV": 0.16, "hole_barrier_eV": 1.59, "work_of_separation_J_per_m2": 3.27, "shortest_distance_across_A": 2.22, "interface_dipole_eV": 0.26}, "standard_errors": {"electron_barrier_eV": 0.2, "hole_barrier_eV": 0.2, "interface_dipole_eV": 0.2}, "definitions": {"electron_barrier_eV": "The substrate's conduction edge less the Fermi level.", "hole_barrier_eV": "The Fermi level less the substrate's valence edge.", "work_of_separation_J_per_m2": "The energy to part the interface into two relaxed slabs, with the film still strained.", "shortest_distance_across_A": "The shortest distance between an atom of the substrate and one of the film.", "interface_dipole_eV": "How far joining raises the film's levels against the substrate's, from where a common vacuum level puts them.", "standard_errors": "Rough allowances for tied endings, a field in a slab, charge in r²SCAN's bands or a semimetal's gap on the k-mesh. They aren't statistical, and leave out the method's own error."}, "search": ["the learned potential PET-MAD, with D3's dispersion, relaxed 32 placings of 2 pairs of endings, and has a work of separation of 3.33 J/m² for this one", "RuS₂ ends, before relaxing and in one cell of its face, in S₂, Ru₂ at 0.6 Å, S₂ at 1.3 Å, S₂ at 2.8 Å", "NbRh₃ ends, before relaxing and in one cell of its face, in NbRh, Rh₂ at 1.9 Å"], "other_endings": ["in the same DFT with NbRh₃ ending in Rh₂, NbRh at 1.9 Å, which ranks 0.60 J/m² behind: electron barrier 0.27 eV, hole barrier 1.48 eV, dipole +0.00 eV and work of separation 2.66 J/m², with a bare work function of 4.63 eV for NbRh₃ and Rh–S nearest across (its joined cell's furthest atom, of S, moved 0.27 Å; less sure, for charge in r²SCAN's own bands)"], "bonding": "shortest distance across 2.22 Å (Rh–S, the film's atom first); contacts within 1.17 times their covalent radii and 0.7 Å of both atoms' shortest: Rh–S 6.3 per nm² at 2.22 Å, Rh–Ru 6.3 per nm² at 2.78 Å, Nb–Ru 6.3 per nm² at 2.87 Å, Nb–S 6.3 per nm² at 2.89 Å", "structure": {"cell_A": [[5.618, 0.0, 0.0], [0.0, 5.618, 0.0], [0.0, 0.0, 46.08]], "symbols": "S S Ru Ru S S S S Ru Ru S S S S Ru Ru S S S S Ru Ru S S S S Ru Ru S S S S Ru Ru S S S S Ru Ru S S S S Ru Ru S S Rh Rh Nb Rh Rh Rh Nb Rh Rh Rh Nb Rh Rh Rh Nb Rh Rh Rh Nb Rh Rh Rh Nb Rh", "substrate_atoms": 48, "positions_from_the_learned_potential_A": [[3.44, 3.38, 7.1], [4.99, 0.56, 7.1], [5.59, 2.7, 7.8], [2.85, 5.5, 7.8], [2.18, 2.1, 8.31], [0.63, 4.91, 8.31], [3.43, 4.97, 9.88], [5.0, 2.16, 9.87], [5.61, 5.61, 10.52], [2.82, 2.8, 10.52], [2.17, 0.63, 11.16], [0.64, 3.44, 11.15], [3.44, 3.44, 12.7], [4.99, 0.63, 12.7], [0.0, 2.81, 13.33], [2.81, 0.0, 13.33], [2.18, 2.18, 13.96], [0.63, 4.99, 13.96], [3.44, 4.99, 15.51], [4.99, 2.18, 15.51], [0.0, 0.0, 16.14], [2.81, 2.81, 16.14], [2.18, 0.63, 16.77], [0.63, 3.44, 16.77], [3.44, 3.44, 18.32], [4.99, 0.63, 18.32], [0.0, 2.81, 18.95], [2.81, 0.0, 18.95], [2.18, 2.18, 19.57], [0.63, 4.99, 19.57], [3.44, 4.99, 21.13], [4.99, 2.18, 21.13], [0.0, 0.0, 21.75], [2.81, 2.81, 21.75], [2.18, 0.63, 22.38], [0.63, 3.44, 22.38], [3.43, 3.44, 23.93], [4.99, 0.63, 23.93], [5.61, 2.8, 24.57], [2.81, 5.61, 24.58], [2.16, 2.18, 25.19], [0.64, 5.0, 25.19], [3.52, 4.88, 26.71], [4.91, 2.09, 26.72], [5.58, 5.6, 27.34], [2.84, 2.79, 27.34], [2.02, 0.75, 28.11], [0.75, 3.52, 28.03], [1.48, 0.41, 38.98], [4.29, 0.41, 38.98], [0.07, 1.82, 37.3], [0.07, 4.62, 37.24], [1.48, 0.41, 35.35], [4.28, 0.41, 35.36], [0.09, 1.82, 33.54], [0.09, 4.62, 33.5], [1.46, 0.43, 31.6], [4.27, 0.4, 31.66], [5.6, 1.71, 29.75], [0.01, 4.63, 29.88], [4.29, 3.22, 38.98], [1.48, 3.22, 38.98], [2.88, 4.63, 37.3], [2.88, 1.81, 37.24], [4.28, 3.22, 35.35], [1.47, 3.22, 35.36], [2.87, 4.62, 33.55], [2.87, 1.81, 33.5], [4.29, 3.21, 31.67], [1.5, 3.25, 31.6], [3.0, 4.56, 29.68], [2.94, 1.86, 29.88]], "relaxed_positions_A": [[3.44, 3.38, 7.1], [4.99, 0.56, 7.1], [5.59, 2.7, 7.8], [2.85, 5.5, 7.8], [2.18, 2.1, 8.31], [0.63, 4.91, 8.31], [3.43, 4.97, 9.88], [5.0, 2.16, 9.87], [5.61, 5.61, 10.52], [2.82, 2.8, 10.52], [2.17, 0.63, 11.16], [0.64, 3.44, 11.15], [3.44, 3.44, 12.7], [4.99, 0.63, 12.7], [0.0, 2.81, 13.33], [2.81, 0.0, 13.33], [2.18, 2.18, 13.96], [0.63, 4.99, 13.96], [3.44, 4.99, 15.51], [4.99, 2.18, 15.51], [0.0, 0.0, 16.14], [2.81, 2.81, 16.14], [2.18, 0.63, 16.77], [0.63, 3.44, 16.77], [3.44, 3.44, 18.32], [4.99, 0.63, 18.32], [0.0, 2.81, 18.95], [2.81, 0.0, 18.95], [2.18, 2.18, 19.57], [0.63, 4.99, 19.57], [3.44, 4.99, 21.13], [4.99, 2.18, 21.13], [0.0, 0.0, 21.75], [2.81, 2.81, 21.75], [2.18, 0.63, 22.38], [0.63, 3.44, 22.38], [3.44, 3.44, 23.93], [4.99, 0.63, 23.93], [5.62, 2.8, 24.56], [2.81, 5.61, 24.56], [2.17, 2.2, 25.18], [0.64, 5.0, 25.18], [3.49, 4.95, 26.76], [4.93, 2.14, 26.76], [5.61, 5.62, 27.39], [2.82, 2.81, 27.39], [2.08, 0.73, 27.99], [0.74, 3.54, 27.99], [1.42, 0.18, 39.07], [4.23, 0.18, 39.07], [0.02, 1.59, 37.39], [0.01, 4.39, 37.33], [1.42, 0.18, 35.44], [4.22, 0.18, 35.44], [0.04, 1.57, 33.6], [0.02, 4.4, 33.58], [1.41, 0.19, 31.66], [4.23, 0.19, 31.69], [5.52, 1.48, 29.84], [-0.01, 4.4, 29.89], [4.23, 2.99, 39.07], [1.42, 2.99, 39.07], [2.82, 4.39, 37.39], [2.82, 1.58, 37.33], [4.23, 2.99, 35.44], [1.42, 2.99, 35.44], [2.79, 4.38, 33.6], [2.82, 1.59, 33.58], [4.22, 3.0, 31.69], [1.42, 3.0, 31.66], [2.92, 4.29, 29.84], [2.84, 1.59, 29.89]], "largest_force_eV_per_A": 0.079}, "notes_on_the_results": {"warnings": ["The Fermi level has reached r²SCAN's own conduction band, whose carriers hold it back, so the barriers are less sure. The edges are read just behind the relaxed atoms."]}, "run_times": ["structure search with the learned potential PET-MAD and D3 (72 atoms): 172 s on 16 vCPUs (AMD EPYC).", "r²SCAN+rVV10 potentials and edges of a bulk crystal in our DFT code (12 atoms): 5 s on 16 vCPUs (AMD EPYC).", "HSE06 band edges of a bulk crystal in our DFT code (12 atoms): 9 s on 16 vCPUs (AMD EPYC).", "r²SCAN+rVV10 relaxation of a slab in our DFT code, 5 runs (24 to 72 atoms): 52 to 373 s each on 16 vCPUs (AMD EPYC, Intel Xeon).", "r²SCAN+rVV10 single point of a slab in our DFT code, 5 runs (24 to 72 atoms): 18 to 159 s each on 16 vCPUs (AMD EPYC, Intel Xeon)."]}